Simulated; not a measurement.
{"formula": "Sc2PdSi", "space_group": "Amm2", "property": "orbital make-up of the electronic states", "method": {"name": "r²SCAN, with Löwdin's projections of the states", "program": "our DFT code", "known_error": "In our tests on 61 crystals, our DFT code and VASP agreed within 0.05 eV on a centre and 1 point on a share nine times in ten, but another choice of orbitals often changes a share by 10 to 60% of itself, and typically moves a centre by 0.1 eV, or by 0.3 for an early metal's d and 0.7 for a metal's p."}, "notes": ["Our DFT code projects the states on free atoms' orbitals, made orthogonal by Löwdin's method, and our own script averages over energy, so counts and shares are approximate.", "A shell's centre is the mean energy of the middle 80% of its filled states, over all its element's atoms, and its marks are the means around their 10% and 90% points. Its count includes its share of the bonds, so a formally empty shell has one too.", "Energies are from the Fermi level, and states are counted down to −12 eV, or −17 for Sc 3d and Si 3p. A shell may have gaps between its marks, so its centre is a mean and needn't be a level. Weight in a distant band can pull a mark far out, and the centre too.", "Densities of states are of both spins, and are converged to about 5%, except beside narrow peaks and in dips. Those at the Fermi level are averaged over about 0.1 eV, so beside a steep edge they take in its tail.", "The rest of the states lies in shells that aren't named, such as most elements' outer s, or in no orbital, as between the atoms. Most metals' empty p shells aren't projected on, so their neighbours' counts and shares take in part of that weight.", "The d shell of Sc is wide enough to take in part of the neighbours' states, so its weight in the filled states and at the Fermi level can be too high."], "structure": {"cell": {"a": 4.165, "b": 3.513, "c": 10.189}, "sites": [["Sc", "2a", 0, 0, 0], ["Sc", "2b", 0.5, 0, 0.288], ["Pd", "2a", 0, 0, 0.7201], ["Si", "2b", 0.5, 0, 0.5646]], "relaxed_in": "r²SCAN", "starting_structure": "a guess, made by putting other elements into a known structure and scaling its cell"}, "values": {"filled_shells": {"Sc 3d": {"electrons_per_atom": 1.8, "centre_eV": -2.02, "lower_mark_eV": -5.2, "upper_mark_eV": -0.3}, "Pd 4d": {"electrons_per_atom": 9.2, "centre_eV": -3.8, "lower_mark_eV": -4.6, "upper_mark_eV": -2.5}, "Si 3p": {"electrons_per_atom": 3.4, "centre_eV": -2.65, "lower_mark_eV": -4.8, "upper_mark_eV": -0.6}}, "states_at_the_fermi_level_per_eV_per_atom": 0.47, "mean_states_per_eV_per_atom_in_ranges_from_the_fermi_level": {"−1.5 to 0 eV": 0.6, "−0.3 to 0 eV": 0.44, "0 to 0.3 eV": 0.53, "0 to 1.5 eV": 0.79}, "shares_at_the_fermi_level_percent": {"Sc 3d": 62, "Si 3p": 15, "Pd 4d": 5, "the rest": 18}, "states_at_the_fermi_level_per_eV_per_atom_of_its_element": {"Sc 3d": 0.58, "Pd 4d": 0.096, "Si 3p": 0.29}}, "ground_state": {"method": "r²SCAN", "program": "our DFT code", "energy_above_hull_meV_per_atom": 42, "magnetic_order": "none"}, "notes_on_the_results": {"notes": ["Within 1.5 eV of the Fermi level the density of states, per eV and atom and averaged over about 0.1 eV, is highest (1.15) at +0.90 eV. Within 1.5 eV of the Fermi level it is lowest (0.44) at −0.15 eV."]}, "run_times": {"this_property": ["Our DFT code, r²SCAN single point with density of states (4 atoms, 1,089 k-points, 6,400-point k-mesh for the density of states): 14 s on 16 vCPUs (AMD EPYC)."]}}